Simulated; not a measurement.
{"material": "I-42d CaGeN₂(101) on C2/c SrAl₄O₇(100)", "family": "junctions of semiconductors and insulators", "design": {"substrate": "SrAl4O7", "film": "CaGeN2", "fit": 1}, "method": "One abrupt interface between two stoichiometric slabs in vacuum, at 0 K, with the film strained to the substrate. Indices are on the axes of each space group's standard setting. Each crystal was relaxed beforehand in r²SCAN+rVV10 in VASP. The learned potential PET-MAD ranked its faces and endings, and with D3 chose the arrangement, and but for magnetic metals and some other magnets set the film's thinning and inner displacements and each slab's far face, which DFT holds as they are. r²SCAN+rVV10 in our DFT code (PAW, 480 eV, dipole correction) relaxed up to 6 Å on each side of the interface, and the same atoms of each slab alone, for up to three pairs of endings. The values are those of the pair with the highest work of separation less the cost of its two cuts, which is the potential's less what the bare slabs gain in DFT. Band edges are those of the unstrained bulk crystals in HSE06, plus any spin–orbit shift from r²SCAN in VASP, lined up by the atoms' potentials in each slab's middle, and followed to the interface along any field there.", "check_against_measurements": {"summary": "The valence offsets were compared with published measurements on 103 pairs, whatever face was measured, and the conduction offsets on 40, many of them derived from measured gaps. They were 0.91 and 0.93 eV off (root mean square). Half of the valence offsets were within 0.38 eV, but 19 missed by over 1 eV, and the worst by 3.9 eV. Sorted afterwards, those with a face that is said to be made neutral by a partly filled plane, or with a warning of a field, did no better than predicting no change, and those with a gap of over 6 eV were about 1.2 eV off. The work and the dipole are unchecked. About a fifth of the library was added after this comparison: most of its magnets, ordered alloys and semimetals, every crystal of over 24 atoms, and those with Pr, Nd or a noble gas.", "properties": {"valence offset": {"bar": "missed, with a mean error in a change of 0.92 eV, against a bar of 0.35 and 1.76 for predicting no change", "least_change_taken_as_resolved": "0.95 eV"}, "conduction offset": {"bar": "missed, with a mean error in a change of 0.70 eV, against a bar of 0.35 and 1.42 for predicting no change", "least_change_taken_as_resolved": "0.95 eV"}}}, "warnings": ["Nothing tests how far the two crystals would react in time, or whether this interface could be grown. Other faces, endings or oxygen contents can give very different values."], "caution": "Some of these results are doubtful; see the notes after them.", "substrate": {"formula": "SrAl4O7", "space_group": "C2/c", "lattice_lengths_A": [13.008, 9.011, 5.534], "face": "(100)", "cells_in_the_ending": 1, "outer_planes_before_relaxing": "SrO, Al₂O₄ at 1.5 Å, Al₂O₂ at 2.2 Å (the cut goes through a plane of Sr₂O₂, and leaves it partly filled, with SrO)", "on_the_relaxed_bare_face": "each element's outermost atom lies at a depth of 0.0 Å for O, 0.3 Å for Sr and 1.1 Å for Al", "hse06_gap_eV": 5.59, "r2scan_rvv10_gap_without_spin_orbit_coupling_eV": 4.42, "spin_orbit_coupling_included": true, "bare_ionisation_energy_eV": 6.32, "bare_electron_affinity_eV": 0.73}, "film": {"formula": "CaGeN2", "space_group": "I-42d", "lattice_lengths_A": [5.435, 5.435, 7.067], "face": "(101)", "cells_in_the_ending": 2, "outer_planes_before_relaxing": "N, Ca₂ at 0.5 Å, Ge₂N₂ at 1.5 Å, N₂ at 2.2 Å", "on_the_relaxed_bare_face": "each element's outermost atom lies at a depth of 0.0 Å for N, 0.2 Å for Ca and 1.6 Å for Ge", "note": "The lattice lengths are the unstrained crystal's, and the bare levels the strained film's.", "hse06_gap_eV": 4.01, "r2scan_rvv10_gap_without_spin_orbit_coupling_eV": 3.28, "spin_orbit_coupling_included": true, "bare_ionisation_energy_eV": 4.27, "bare_electron_affinity_eV": 0.26}, "fit": "2 cells of CaGeN₂(101) on 1 of SrAl₄O₇(100), with [010] along [001], in 49.9 Å² and 152 atoms; the film is strained by +1.8% and +1.1% in the plane and −0.7% along its normal", "values": {"valence_offset_eV": 2.01, "conduction_offset_eV": 0.42, "work_of_separation_J_per_m2": 1.86, "shortest_distance_across_A": 1.91, "interface_dipole_eV": -0.04, "alignment": "staggered (type II), with the lower conduction edge in SrAl₄O₇ and the higher valence edge in CaGeN₂"}, "standard_errors": {}, "definitions": {"valence_offset_eV": "The film's valence edge less the substrate's.", "conduction_offset_eV": "The film's conduction edge less the substrate's.", "work_of_separation_J_per_m2": "The energy to part the interface into two relaxed slabs, with the film still strained.", "shortest_distance_across_A": "The shortest distance between an atom of the substrate and one of the film.", "interface_dipole_eV": "How far joining raises the film's levels against the substrate's, from where a common vacuum level puts them."}, "search": ["the learned potential PET-MAD, with D3's dispersion, relaxed 64 placings of 2 pairs of endings, and has a work of separation of 1.90 J/m² for this one", "SrAl₄O₇ ends, before relaxing and in one cell of its face, in SrO, Al₂O₄ at 1.5 Å, Al₂O₂ at 2.2 Å (the cut goes through a plane of Sr₂O₂, and leaves it partly filled, with SrO)", "CaGeN₂(101) is made neutral by a partly filled outer plane, and ends, before relaxing and in 2 cells of its face, in N, Ca₂ at 0.5 Å, Ge₂N₂ at 1.5 Å, N₂ at 2.2 Å"], "other_endings": ["in the same DFT with CaGeN₂ ending in Ca, N at 0.5 Å, Ca at 1.1 Å, Ge₂N₂ at 2.1 Å, which ranks 0.12 J/m² behind: valence offset +0.88 eV, conduction offset −0.70 eV, dipole −1.17 eV and work of separation 1.84 J/m², with a bare ionisation energy of 4.27 eV for CaGeN₂ and N–Al nearest across (its joined cell's furthest atom, of O, moved 1.11 Å; less sure, for states deep in a bare slab's gap and a rearranged bare slab)"], "bonding": "shortest distance across 1.91 Å (N–Al, the film's atom first); contacts within 1.17 times their covalent radii and 0.7 Å of both atoms' shortest: N–Al 2.0 per nm² at 1.91 Å, Ca–O 10.0 per nm² at 2.08–2.75 Å, N–Sr 2.0 per nm² at 2.62 Å", "structure": {"cell_A": [[5.534, 0.0, 0.0], [0.0, 9.011, 0.0], [0.0, 0.0, 53.76]], "symbols": "Sr O O O Al Al O O Al Al O O O O Al Al O O Al Al O O Sr Sr O O O O Al Al O O Al Al O O O O Al Al O O Al Al O O Sr Sr O O O O Al Al O O Al Al O O O O Al Al O O Al Al O O Sr O N Ca Ca N N Ge Ge N N Ge Ge N N Ca Ca N N Ca Ca N N Ge Ge N N Ge Ge N N Ca Ca N N Ca Ca N N Ge Ge N N Ge Ge N N Ca Ca N N Ca Ca N N Ge Ge N N Ge Ge N N Ca Ca N N Ca Ca N N Ge Ge N N Ge Ge N N Ca Ca N", "substrate_atoms": 72, "positions_from_the_learned_potential_A": [[4.38, 6.59, 7.11], [3.36, 8.81, 6.82], [0.37, 4.99, 7.95], [3.28, 4.5, 7.79], [2.05, 8.6, 8.08], [4.4, 0.75, 7.92], [2.35, 6.95, 8.43], [5.16, 2.24, 7.79], [1.94, 5.26, 8.57], [4.73, 3.77, 8.4], [0.23, 8.62, 8.54], [2.95, 0.81, 9.0], [1.82, 4.8, 10.28], [4.58, 3.91, 10.24], [0.21, 8.2, 10.43], [2.98, 0.79, 10.73], [5.22, 6.61, 10.9], [2.55, 2.28, 11.44], [0.23, 4.98, 11.09], [3.04, 3.9, 11.18], [1.74, 8.63, 11.14], [4.57, 0.25, 11.18], [0.55, 1.71, 12.67], [3.32, 7.3, 12.67], [0.55, 4.28, 12.67], [3.32, 4.73, 12.67], [2.1, 0.35, 14.15], [4.87, 8.66, 14.15], [3.67, 3.97, 14.19], [0.91, 5.04, 14.19], [4.22, 2.34, 14.23], [1.45, 6.68, 14.23], [3.67, 0.78, 14.77], [0.91, 8.23, 14.77], [2.08, 4.0, 15.04], [4.85, 5.01, 15.04], [3.58, 0.5, 16.54], [0.81, 8.51, 16.54], [1.99, 3.72, 16.81], [4.76, 5.29, 16.81], [1.45, 2.17, 17.35], [4.22, 6.84, 17.35], [1.99, 0.54, 17.39], [4.76, 8.47, 17.39], [3.56, 4.16, 17.43], [0.8, 4.86, 17.43], [2.35, 6.22, 18.92], [5.12, 2.79, 18.92], [2.35, 8.78, 18.92], [5.12, 0.23, 18.92], [3.97, 4.86, 20.39], [1.21, 4.19, 20.51], [5.42, 8.49, 20.44], [2.66, 0.56, 20.41], [0.5, 6.88, 20.55], [3.26, 2.17, 20.45], [5.51, 5.31, 21.08], [2.81, 3.72, 21.07], [3.83, 8.55, 21.31], [1.07, 0.54, 21.29], [5.48, 5.15, 22.84], [2.88, 3.8, 22.85], [3.68, 8.38, 23.08], [0.93, 0.95, 23.02], [3.71, 6.81, 23.72], [0.49, 2.51, 23.51], [3.77, 5.07, 23.98], [1.15, 4.08, 23.59], [5.11, 0.12, 23.74], [2.39, 0.34, 23.74], [0.66, 7.08, 24.48], [2.06, 5.11, 24.66], [5.23, 2.5, 46.94], [4.66, 4.63, 46.76], [1.59, 1.44, 46.41], [3.03, 3.58, 45.49], [0.45, 8.34, 45.47], [1.45, 6.91, 45.09], [4.42, 2.28, 45.33], [0.66, 5.32, 44.87], [3.47, 0.86, 44.62], [1.64, 3.78, 44.31], [4.4, 8.32, 44.37], [3.09, 6.95, 44.34], [0.27, 2.53, 44.03], [4.37, 5.17, 43.34], [1.53, 0.65, 43.22], [2.53, 3.78, 42.67], [5.28, 7.99, 42.73], [1.6, 6.5, 42.11], [4.3, 2.14, 42.2], [0.19, 4.77, 41.3], [2.96, 0.26, 41.3], [4.34, 8.01, 41.1], [1.57, 3.51, 41.1], [3.42, 6.47, 40.57], [0.65, 1.96, 40.57], [4.34, 4.92, 40.04], [1.57, 0.41, 40.04], [0.19, 8.16, 39.84], [2.96, 3.65, 39.84], [1.57, 6.34, 38.96], [4.33, 1.83, 38.96], [5.28, 4.78, 38.43], [2.51, 0.28, 38.43], [4.33, 7.75, 37.9], [1.57, 3.25, 37.9], [2.96, 5.93, 37.02], [0.19, 1.42, 37.02], [1.57, 0.16, 36.82], [4.34, 4.66, 36.82], [0.65, 7.62, 36.29], [3.42, 3.12, 36.29], [1.57, 6.08, 35.76], [4.34, 1.57, 35.76], [2.96, 0.3, 35.56], [0.19, 4.81, 35.56], [4.33, 7.49, 34.68], [1.57, 2.99, 34.68], [2.51, 5.94, 34.15], [5.28, 1.43, 34.15], [1.57, 8.91, 33.62], [4.33, 4.4, 33.62], [0.19, 7.08, 32.74], [2.96, 2.58, 32.74], [4.34, 1.31, 32.54], [1.57, 5.82, 32.54], [3.42, 8.78, 32.01], [0.65, 4.27, 32.01], [4.34, 7.23, 31.48], [1.57, 2.73, 31.48], [0.19, 1.46, 31.28], [2.96, 5.96, 31.28], [1.53, 8.68, 30.47], [4.33, 4.16, 30.32], [5.32, 7.04, 29.89], [2.49, 2.7, 29.86], [4.29, 1.22, 28.98], [1.55, 5.39, 29.53], [3.13, 8.21, 28.35], [0.15, 3.59, 28.32], [1.61, 2.39, 28.24], [4.41, 6.86, 28.27], [0.77, 0.77, 28.05], [3.43, 5.32, 28.04], [1.52, 8.26, 27.6], [4.23, 3.94, 27.1], [2.94, 2.6, 26.94], [0.42, 6.93, 27.09], [3.95, 2.07, 24.65], [1.42, 4.76, 26.62], [4.82, 4.3, 25.37]], "relaxed_positions_A": [[4.38, 6.59, 7.11], [3.36, 8.81, 6.82], [0.37, 4.99, 7.95], [3.28, 4.5, 7.79], [2.05, 8.6, 8.08], [4.4, 0.75, 7.92], [2.35, 6.95, 8.43], [5.16, 2.24, 7.79], [1.94, 5.26, 8.57], [4.73, 3.77, 8.4], [0.23, 8.62, 8.54], [2.95, 0.81, 9.0], [1.82, 4.8, 10.28], [4.58, 3.91, 10.24], [0.21, 8.2, 10.43], [2.98, 0.79, 10.73], [5.22, 6.61, 10.9], [2.55, 2.28, 11.44], [0.23, 4.98, 11.09], [3.04, 3.9, 11.18], [1.74, 8.63, 11.14], [4.57, 0.25, 11.18], [0.55, 1.71, 12.67], [3.32, 7.3, 12.67], [0.55, 4.28, 12.67], [3.32, 4.73, 12.67], [2.1, 0.35, 14.15], [4.87, 8.66, 14.15], [3.67, 3.97, 14.19], [0.91, 5.04, 14.19], [4.22, 2.34, 14.23], [1.45, 6.68, 14.23], [3.67, 0.78, 14.77], [0.91, 8.23, 14.77], [2.08, 4.0, 15.04], [4.85, 5.01, 15.04], [3.58, 0.5, 16.54], [0.81, 8.51, 16.54], [1.99, 3.72, 16.81], [4.76, 5.29, 16.81], [1.45, 2.17, 17.35], [4.22, 6.84, 17.35], [1.99, 0.54, 17.39], [4.76, 8.47, 17.39], [3.56, 4.16, 17.43], [0.8, 4.86, 17.43], [2.35, 6.22, 18.92], [5.12, 2.79, 18.92], [2.35, 8.78, 18.92], [5.12, 0.23, 18.92], [3.96, 4.85, 20.39], [1.2, 4.2, 20.48], [5.42, 8.49, 20.44], [2.65, 0.56, 20.42], [0.48, 6.88, 20.53], [3.24, 2.17, 20.43], [5.5, 5.31, 21.07], [2.79, 3.72, 21.06], [3.82, 8.55, 21.31], [1.06, 0.53, 21.29], [5.46, 5.14, 22.83], [2.85, 3.79, 22.84], [3.67, 8.37, 23.08], [0.92, 0.94, 23.02], [3.68, 6.8, 23.71], [0.46, 2.49, 23.51], [3.75, 5.06, 23.95], [1.1, 4.06, 23.62], [5.11, 0.09, 23.73], [2.4, 0.35, 23.74], [0.62, 7.05, 24.5], [2.05, 5.1, 24.66], [5.25, 2.53, 46.93], [4.67, 4.65, 46.75], [1.61, 1.46, 46.4], [3.04, 3.61, 45.48], [0.46, 8.37, 45.46], [1.47, 6.94, 45.08], [4.43, 2.31, 45.32], [0.67, 5.34, 44.86], [3.48, 0.89, 44.61], [1.65, 3.81, 44.3], [4.42, 8.34, 44.36], [3.1, 6.98, 44.33], [0.29, 2.56, 44.02], [4.38, 5.2, 43.33], [1.55, 0.68, 43.21], [2.55, 3.81, 42.66], [5.3, 8.02, 42.72], [1.62, 6.53, 42.1], [4.31, 2.17, 42.19], [0.21, 4.8, 41.29], [2.98, 0.29, 41.29], [4.36, 8.04, 41.09], [1.59, 3.53, 41.09], [3.43, 6.49, 40.56], [0.67, 1.99, 40.56], [4.36, 4.95, 40.03], [1.59, 0.44, 40.03], [0.21, 8.19, 39.83], [2.98, 3.68, 39.83], [1.58, 6.37, 38.95], [4.35, 1.86, 38.95], [5.3, 4.81, 38.42], [2.53, 0.3, 38.42], [4.35, 7.78, 37.89], [1.58, 3.27, 37.89], [2.98, 5.95, 37.01], [0.21, 1.45, 37.01], [1.59, 0.18, 36.81], [4.36, 4.69, 36.81], [0.67, 7.65, 36.28], [3.43, 3.14, 36.28], [1.59, 6.1, 35.75], [4.36, 1.6, 35.75], [2.98, 0.33, 35.55], [0.21, 4.84, 35.55], [4.35, 7.52, 34.67], [1.58, 3.02, 34.67], [2.53, 5.97, 34.14], [5.3, 1.46, 34.14], [1.58, 8.94, 33.61], [4.35, 4.43, 33.61], [0.21, 7.11, 32.73], [2.98, 2.61, 32.73], [4.36, 1.34, 32.53], [1.59, 5.85, 32.53], [3.43, 8.81, 32.0], [0.67, 4.3, 32.0], [4.36, 7.26, 31.47], [1.59, 2.75, 31.47], [0.21, 1.49, 31.27], [2.98, 5.99, 31.27], [1.54, 8.7, 30.46], [4.35, 4.21, 30.31], [5.34, 7.04, 29.89], [2.52, 2.73, 29.85], [4.33, 1.24, 29.03], [1.58, 5.42, 29.52], [3.18, 8.24, 28.33], [0.17, 3.6, 28.3], [1.63, 2.39, 28.24], [4.45, 6.89, 28.26], [0.8, 0.76, 28.09], [3.46, 5.35, 28.03], [1.57, 8.28, 27.58], [4.26, 3.96, 27.09], [2.95, 2.62, 26.93], [0.47, 6.92, 27.11], [3.95, 2.06, 24.67], [1.46, 4.76, 26.63], [4.83, 4.31, 25.35]], "largest_force_eV_per_A": 0.072}, "notes_on_the_results": {"warnings": ["SrAl₄O₇'s bare levels, and so the dipole, are those of its partly filled plane, and may be far from a real surface's. So may the line-up, where the crystals hardly bond.", "Alone, the slab of CaGeN₂ has states deep in its gap, as a face that isn't fully reconstructed does. Its bare levels, the dipole and the work may therefore be far from a real surface's, and so may the line-up where the crystals hardly bond.", "The joined cell has rearranged, moving an atom of Ca in CaGeN₂ by 1.9 Å, and another search could end elsewhere."]}, "run_times": ["structure search with the learned potential PET-MAD and D3 (152 atoms): 731 s on 16 vCPUs (AMD EPYC).", "r²SCAN+rVV10 potentials and edges of a bulk crystal in our DFT code, 2 runs (8 to 24 atoms): 5 to 6 s each on 16 vCPUs (AMD EPYC).", "HSE06 band edges of a bulk crystal in our DFT code, 2 runs (8 to 24 atoms): 9 to 15 s each on 16 vCPUs (AMD EPYC, Intel Xeon).", "r²SCAN+rVV10 relaxation of a slab in our DFT code, 5 runs (72 to 152 atoms): 54 to 345 s each on 16 vCPUs (AMD EPYC, Intel Xeon).", "r²SCAN+rVV10 single point of a slab in our DFT code, 5 runs (72 to 152 atoms): 56 to 242 s each on 16 vCPUs (AMD EPYC, Intel Xeon)."]}